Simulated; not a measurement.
{"material": "P3₁21 Te(10-10) on F-43m NbRuSb(110)", "family": "junctions of semiconductors and insulators", "design": {"substrate": "NbRuSb", "film": "Te", "fit": 1}, "method": "One abrupt interface between two stoichiometric slabs in vacuum, at 0 K, with the film strained to the substrate. Indices are on the axes of each space group's standard setting. Each crystal was relaxed beforehand in r²SCAN+rVV10 in VASP. The learned potential PET-MAD ranked its faces and endings, and with D3 chose the arrangement, and but for magnetic metals and some other magnets set the film's thinning and inner displacements and each slab's far face, which DFT holds as they are. r²SCAN+rVV10 in our DFT code (PAW, 480 eV, dipole correction) relaxed up to 6 Å on each side of the interface, and the same atoms of each slab alone, for up to three pairs of endings. The values are those of the pair with the highest work of separation less the cost of its two cuts, which is the potential's less what the bare slabs gain in DFT. Band edges are those of the unstrained bulk crystals in HSE06, plus any spin–orbit shift from r²SCAN in VASP, lined up by the atoms' potentials in each slab's middle, and followed to the interface along any field there.", "check_against_measurements": {"summary": "The valence offsets were compared with published measurements on 103 pairs, whatever face was measured, and the conduction offsets on 40, many of them derived from measured gaps. They were 0.91 and 0.93 eV off (root mean square). Half of the valence offsets were within 0.38 eV, but 19 missed by over 1 eV, and the worst by 3.9 eV. Sorted afterwards, those with a face that is said to be made neutral by a partly filled plane, or with a warning of a field, did no better than predicting no change, and those with a gap of over 6 eV were about 1.2 eV off. The work and the dipole are unchecked. About a fifth of the library was added after this comparison: most of its magnets, ordered alloys and semimetals, every crystal of over 24 atoms, and those with Pr, Nd or a noble gas.", "properties": {"valence offset": {"bar": "missed, with a mean error in a change of 0.92 eV, against a bar of 0.35 and 1.76 for predicting no change", "least_change_taken_as_resolved": "0.95 eV"}, "conduction offset": {"bar": "missed, with a mean error in a change of 0.70 eV, against a bar of 0.35 and 1.42 for predicting no change", "least_change_taken_as_resolved": "0.95 eV"}}}, "known_limit": "Our DFT code often warns that a k-mesh, which is shifted off Γ, lacks the crystal's symmetry. For 107 bulk crystals with that warning, the HSE06 gaps were within 0.1 eV of VASP's. Its effect on the slabs is untested.", "warnings": ["Nothing tests how far the two crystals would react in time, or whether this interface could be grown. Other faces, endings or oxygen contents can give very different values."], "caution": "Some of these results are doubtful; see the notes after them.", "substrate": {"formula": "NbRuSb", "space_group": "F-43m", "lattice_lengths_A": [6.15, 6.15, 6.15], "face": "(110)", "cells_in_the_ending": 1, "outer_planes_before_relaxing": "NbRuSb, NbRuSb at 2.2 Å", "on_the_relaxed_bare_face": "each element's outermost atom lies at a depth of 0.0 Å for Sb, 0.4 Å for Nb and 0.4 Å for Ru", "hse06_gap_eV": 0.99, "r2scan_rvv10_gap_without_spin_orbit_coupling_eV": 0.56, "spin_orbit_coupling_included": true, "bare_ionisation_energy_eV": 4.67, "bare_electron_affinity_eV": 3.67}, "film": {"formula": "Te", "space_group": "P3_121", "lattice_lengths_A": [4.467, 4.467, 5.95], "face": "(10-10)", "cells_in_the_ending": 1, "outer_planes_before_relaxing": "Te, Te at 1.0 Å, Te at 2.1 Å", "note": "The lattice lengths are the unstrained crystal's, and the bare levels the strained film's.", "hse06_gap_eV": 0.41, "r2scan_rvv10_gap_without_spin_orbit_coupling_eV": 0.34, "spin_orbit_coupling_included": true, "bare_ionisation_energy_eV": 4.73, "bare_electron_affinity_eV": 4.32}, "fit": "1 cell of Te(10-10) on 1 of NbRuSb(110), with [1-210] along [1-10], in 26.7 Å² and 51 atoms; the film is strained by +3.4% and −2.6% in the plane and −1.2% along its normal", "values": {"valence_offset_eV": 0.66, "conduction_offset_eV": 0.08, "work_of_separation_J_per_m2": 1.76, "shortest_distance_across_A": 2.73, "interface_dipole_eV": 0.72, "alignment": "between types I and II, as the two conduction edges are nearly level"}, "standard_errors": {}, "definitions": {"valence_offset_eV": "The film's valence edge less the substrate's.", "conduction_offset_eV": "The film's conduction edge less the substrate's.", "work_of_separation_J_per_m2": "The energy to part the interface into two relaxed slabs, with the film still strained.", "shortest_distance_across_A": "The shortest distance between an atom of the substrate and one of the film.", "interface_dipole_eV": "How far joining raises the film's levels against the substrate's, from where a common vacuum level puts them."}, "search": ["the learned potential PET-MAD, with D3's dispersion, relaxed 32 placings, and has a work of separation of 1.83 J/m² for this one", "NbRuSb ends, before relaxing and in one cell of its face, in NbRuSb, NbRuSb at 2.2 Å", "Te ends, before relaxing and in one cell of its face, in Te, Te at 1.0 Å, Te at 2.1 Å", "Te is chiral, and the search may have laid it in either hand"], "other_endings": [], "bonding": "shortest distance across 2.73 Å (Te–Ru, the film's atom first); contacts within 1.17 times their covalent radii and 0.7 Å of both atoms' shortest: Te–Ru 7.5 per nm² at 2.73–2.80 Å, Te–Nb 7.5 per nm² at 2.79–2.81 Å", "structure": {"cell_A": [[4.349, 0.0, 0.0], [0.0, 6.15, 0.0], [0.0, 0.0, 60.48]], "symbols": "Nb Ru Sb Nb Ru Sb Nb Ru Sb Nb Ru Sb Nb Ru Sb Nb Ru Sb Nb Ru Sb Nb Ru Sb Nb Ru Sb Nb Ru Sb Nb Ru Sb Te Te Te Te Te Te Te Te Te Te Te Te Te Te Te Te Te Te", "substrate_atoms": 33, "positions_from_the_learned_potential_A": [[4.35, 0.06, 7.99], [2.18, 1.54, 8.02], [4.35, 3.19, 7.71], [2.17, 3.06, 9.96], [0.0, 4.67, 10.02], [2.17, 6.14, 10.09], [0.0, 0.01, 12.22], [2.17, 1.54, 12.22], [4.35, 3.08, 12.18], [2.17, 3.07, 14.37], [0.0, 4.61, 14.37], [2.17, 0.0, 14.37], [0.0, 0.0, 16.55], [2.17, 1.54, 16.55], [0.0, 3.07, 16.55], [2.17, 3.07, 18.72], [0.0, 4.61, 18.72], [2.17, 0.0, 18.72], [0.0, 0.0, 20.89], [2.17, 1.54, 20.89], [0.0, 3.07, 20.89], [2.17, 3.07, 23.07], [0.0, 4.61, 23.07], [2.17, 0.0, 23.07], [0.0, 6.14, 25.22], [2.17, 1.53, 25.25], [4.34, 3.06, 25.23], [2.17, 3.02, 27.42], [0.0, 4.59, 27.4], [2.18, 6.13, 27.38], [0.01, 5.98, 29.53], [2.15, 1.42, 29.65], [4.33, 3.0, 29.54], [1.88, 3.07, 52.77], [0.21, 1.02, 51.89], [1.92, 5.12, 50.8], [4.11, 2.98, 48.91], [2.39, 0.91, 47.94], [4.12, 5.01, 46.92], [1.95, 2.96, 45.11], [0.22, 0.91, 44.12], [1.95, 5.01, 43.1], [4.13, 2.96, 41.28], [2.39, 0.91, 40.29], [4.12, 5.01, 39.28], [1.95, 2.96, 37.46], [0.22, 0.91, 36.47], [2.03, 5.02, 35.44], [4.19, 3.57, 33.66], [2.07, 1.91, 32.4], [2.2, 5.38, 31.24]], "relaxed_positions_A": [[4.35, 0.06, 7.99], [2.18, 1.54, 8.02], [4.35, 3.19, 7.71], [2.17, 3.06, 9.96], [0.0, 4.67, 10.02], [2.17, 6.14, 10.09], [0.0, 0.01, 12.22], [2.17, 1.54, 12.22], [4.35, 3.08, 12.18], [2.17, 3.07, 14.37], [0.0, 4.61, 14.37], [2.17, 0.0, 14.37], [0.0, 0.0, 16.55], [2.17, 1.54, 16.55], [0.0, 3.07, 16.55], [2.17, 3.07, 18.72], [0.0, 4.61, 18.72], [2.17, 0.0, 18.72], [0.0, 0.0, 20.89], [2.17, 1.54, 20.89], [0.0, 3.07, 20.89], [2.17, 3.07, 23.07], [0.0, 4.61, 23.07], [2.17, 0.0, 23.07], [-0.0, 6.15, 25.23], [2.17, 1.53, 25.25], [4.34, 3.06, 25.23], [2.16, 3.05, 27.44], [-0.0, 4.61, 27.39], [2.17, 6.16, 27.41], [-0.0, 5.94, 29.58], [2.15, 1.44, 29.66], [4.32, 3.02, 29.55], [1.98, 3.09, 52.81], [0.3, 1.04, 51.93], [2.02, 5.14, 50.84], [4.2, 3.0, 48.95], [2.49, 0.93, 47.98], [4.22, 5.03, 46.96], [2.05, 2.98, 45.14], [0.31, 0.93, 44.15], [2.04, 5.03, 43.14], [4.22, 2.98, 41.32], [2.49, 0.93, 40.33], [4.22, 5.03, 39.32], [2.05, 2.98, 37.5], [0.31, 0.93, 36.51], [2.13, 5.04, 35.51], [4.2, 3.56, 33.65], [2.1, 1.94, 32.41], [2.18, 5.38, 31.25]], "largest_force_eV_per_A": 0.048}, "notes_on_the_results": {"warnings": ["The slab of NbRuSb carries a field, by which its levels are put 0.17 eV lower at the interface than in its middle. The values are less sure for that.", "Alone, the slab of NbRuSb has states deep in its gap, as a face that isn't fully reconstructed does. Its bare levels, the dipole and the work may therefore be far from a real surface's, and so may the line-up where the crystals hardly bond.", "The joined cell has rearranged, moving an atom of Te in Te by 2.1 Å, and another search could end elsewhere."]}, "run_times": ["structure search with the learned potential PET-MAD and D3 (51 atoms): 74 s on 16 vCPUs (AMD EPYC).", "r²SCAN+rVV10 potentials and edges of a bulk crystal in our DFT code, 2 runs (3 atoms): 4 to 7 s each on 16 vCPUs (AMD EPYC, Intel Xeon).", "HSE06 band edges of a bulk crystal in our DFT code, 2 runs (3 atoms): 7 to 9 s each on 16 vCPUs (AMD EPYC).", "r²SCAN+rVV10 relaxation of a slab in our DFT code, 3 runs (18 to 51 atoms): 41 to 227 s each on 16 vCPUs (AMD EPYC, Intel Xeon).", "r²SCAN+rVV10 single point of a slab in our DFT code, 3 runs (18 to 51 atoms): 23 to 166 s each on 16 vCPUs (AMD EPYC, Intel Xeon)."]}